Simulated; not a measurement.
{"property": "binding of a point defect to a dislocation", "host": "Ag", "host_structure": "fcc", "dislocation": "1/2⟨110⟩ edge dislocation", "burgers_vector": "1/2⟨110⟩, 2.87 Å long", "line": "⟨112⟩", "glide_plane": "{111}", "defect": "interstitial Cl", "series": ["Interstitials at the 1/2⟨110⟩ edge dislocation in Ag, by defect", "Interstitial Cl at the dislocations of Ag, by dislocation", "Interstitial Cl at the 1/2⟨110⟩ edge dislocation in fcc elements, by host"], "definition": "The defect's energy in the perfect crystal less that at its best place found at the core, each over the same cell without it, so that a positive value means attraction. The defect is defined by the atoms added and removed, and may take any shape.", "cell": "A periodic cell of 744 atoms, 9.9 Å long along the line, has two straight dislocations of opposite sign. Each lies 25 Å from the nearest other, and the cell was strained to cancel its mean normal stresses across the line, which leaves shear stresses of up to 0.5 GPa. Like dislocations repeat every 45 Å on a glide plane, which makes a split or spread core narrower than a lone one. One dislocation takes the defect.", "method": "Plane-wave PAW DFT in our DFT code, at 0 K, with no vibrations or spin–orbit coupling. Every run has a cutoff of 330 eV (the middle of its fade, and below the program's default for many elements), with our DFT code's larger frozen core for Ag, and Gaussian smearing of 0.25 eV. PBEsol relaxed the structures, at its own lattice. The values in r²SCAN and RPBE are single points on those, scaled to each one's own volume. Each supercell's energy follows our DFT code's search for lower electronic states, magnetic ones included. The reference is a perfect supercell of 288 atoms with the same length along the line. Forces are under 0.02 eV/Å, with the atoms over 11 Å across the line from the defect held, on a 1×1×2 k-mesh that is shifted by a quarter step. Half-shifted meshes of 2×2×6 and 3×3×6 in the two cells, run from the same moments with no new search, change PBEsol's binding by -0.01 eV, which is added to each method's value. They also decide between places within 0.08 eV.", "search": "At the core the learned potential PET-MAD made 72 relaxations, from unlike hollows and other places and from random leaps. DFT relaxed 3 structures: the lowest of those. The perfect crystal was searched likewise, with 3 in DFT.", "known_errors": "This kind of calculation narrowly missed its check against measurements. r²SCAN gave 9 of 13 bindings within a factor of 1.5 (median error 18%), while H in Al, N in Fe, O in Ta and Ag in Al were 36 to 70% too weak. Differences between like cases had 13 of 16 signs right, but a median error of 53%, where 50% was allowed. That covers only the hosts Al, Fe, Ni, Cu, Ag, Ta and W. In a test with embedded-atom potentials, this cell bound a vacancy 16% more strongly in Al and 26% more strongly in Cu than a cell over twice as wide. In 5 DFT repeats, a line at least half as long again changed the binding by 0.015 eV (3%) on average. In 11 random cases, a search twice as wide and from another seed changed none by over 0.03 eV (3%). On nine bindings in Al, Cu, Mo and W, eight of them in smaller cells, r²SCAN in VASP differed by 0.012 eV (2%) on average, and by at most 0.035 eV (9%). On 27 in Al, Nb and Ta it differed by 0.029 eV (4%) on average, and most for Fe, whose moments differed too: by 0.12 eV (14%) in Ta, and by 0.23 eV in Nb, where our DFT code found no binding. In 58 tests of r²SCAN, PBEsol and RPBE on small cells, these settings gave forces within 0.5% of those at 600 eV with the default cores.", "binding_energy_eV": {"PBEsol": 1.65, "r²SCAN": 1.57, "RPBE": 1.34}, "agreement": "All find attraction. They span 0.31 eV, or 20% of their mean size.", "by_place": {"about": "PBEsol's binding at each unlike place that it relaxed, on the relaxations' mesh, plus the finer meshes' change of the best place's binding. So the other rows can be 0.1 eV off.", "columns": ["x from the core's middle (Å)", "y", "the clean site's volume (% over the crystal's)", "nearest atoms", "binding (eV)"], "rows": [[0.0, 1.4, 2.8, "6 Ag at 2.50–3.10 Å", 1.65], [-3.2, 1.5, 2.3, "5 Ag at 2.45–2.63 Å", 1.62]]}, "structures_in_PBEsol": {"about": "Of the main states. Atoms are given in Å from the guest, with z along the line, and at the core y normal to {111}. The crystal's nearest neighbours are 2.87 Å apart. An interstitial's clean site is the six nearest atoms of the clean cell. A Löwdin charge depends on its basis, and suits only a comparison of the two places.", "clean_core": {"atoms_unlike_the_crystal's_by_common_neighbour_analysis_in_4.96_ang_of_line": {"hcp": 12, "other": 9}}, "at_the_core": {"ang_from_the_core's_middle": 1.4, "side": "away from the extra half-plane (stretched)", "clean_site's_Voronoi_volume_percent_over_the_crystal's": 2.8, "nearest_atoms": "6 Ag at 2.50–3.10 Å", "host_atoms_that_moved_over_0.3_bonds": 2, "Lowdin_charge_e": -0.43, "moment_added_to_the_cell_muB": 0.0, "atoms": ["Cl 0.00 0.00 0.00", "Ag 2.32 -0.07 -0.93", "Ag -2.32 -0.06 -0.93", "Ag -0.01 2.50 0.08", "Ag -0.01 0.03 2.52", "Ag 0.00 -2.54 0.62", "Ag 0.00 0.01 -3.10", "Ag -1.35 -2.43 -1.93", "Ag 1.34 -2.44 -1.93", "Ag 2.72 -2.42 0.62", "Ag -2.73 -2.41 0.63", "Ag 1.61 2.25 -2.48", "Ag -1.61 2.25 -2.48", "Ag 3.25 0.02 1.85", "Ag -3.25 0.04 1.85", "Ag 1.62 2.30 2.57", "Ag -1.63 2.31 2.57", "Ag 3.14 2.35 0.08", "Ag -3.14 2.36 0.08", "Ag 1.37 -2.37 3.07", "Ag -1.38 -2.37 3.07"]}, "in_the_perfect_crystal": {"nearest_atoms": "6 Ag at 2.44–2.45 Å", "host_atoms_that_moved_over_0.3_bonds": 0, "Lowdin_charge_e": -0.4, "moment_added_to_the_cell_muB": 0.0, "atoms": ["Cl 0.00 0.00 0.00", "Ag 0.00 1.45 1.97", "Ag 0.00 -1.45 -1.97", "Ag 1.73 1.43 -0.99", "Ag 1.74 -1.42 0.98", "Ag -1.74 -1.43 0.98", "Ag -1.74 1.42 -0.98", "Ag 0.00 -1.17 3.30", "Ag 0.00 1.17 -3.30", "Ag 2.89 1.19 1.65", "Ag 2.90 -1.18 -1.66", "Ag -2.90 1.18 1.65", "Ag -2.90 -1.19 -1.65", "Ag -0.01 3.56 -0.03", "Ag 0.00 -3.56 0.02"]}}, "run_times": ["PBEsol relaxation of the host alone in the dipole's cell, with a search for lower electronic states, in our DFT code (744 atoms): 207 s on one H200.", "a search of a defect's sites and shapes, with the learned potential PET-MAD, 2 runs (288 to 744 atoms): 361 to 493 s each on 16 vCPUs (AMD EPYC, Intel Xeon).", "PBEsol relaxation of the defect in the dipole's cell, with a search for lower electronic states, in our DFT code, 3 runs (745 atoms): 203 to 208 s each on one H100.", "PBEsol relaxation of the host after the guest has left, in the dipole's cell, with a search for lower electronic states, in our DFT code, 2 runs (744 atoms): 224 to 228 s each on one H100.", "PBEsol single point of the host alone in the dipole's cell, on a finer mesh, in our DFT code (744 atoms): 96 s on one H200.", "PBEsol single point of the defect in the dipole's cell, on a finer mesh, in our DFT code, 2 runs (745 atoms): 199 to 233 s each on one H100.", "r²SCAN single point of the defect in the dipole's cell, with a search for lower electronic states, in our DFT code (745 atoms): 306 s on one H100.", "r²SCAN single point of the host alone in the dipole's cell, with a search for lower electronic states, in our DFT code (744 atoms): 300 s on one H100.", "RPBE single point of the defect in the dipole's cell, with a search for lower electronic states, in our DFT code (745 atoms): 194 s on one H100.", "RPBE single point of the host alone in the dipole's cell, with a search for lower electronic states, in our DFT code (744 atoms): 197 s on one H200.", "PBEsol relaxation of the host alone in the perfect supercell, with a search for lower electronic states, in our DFT code (288 atoms): 394 s on 32 vCPUs (AMD EPYC).", "PBEsol relaxation of the defect in the perfect supercell, with a search for lower electronic states, in our DFT code, 3 runs (289 atoms): 30 to 31 s each on one H100.", "PBEsol single point of the host alone in the perfect supercell, on a finer mesh, in our DFT code (288 atoms): 27 s on one H200.", "PBEsol single point of the defect in the perfect supercell, on a finer mesh, in our DFT code (289 atoms): 31 s on one H100.", "r²SCAN single point of the defect in the perfect supercell, with a search for lower electronic states, in our DFT code (289 atoms): 41 s on one H100.", "r²SCAN single point of the host alone in the perfect supercell, with a search for lower electronic states, in our DFT code (288 atoms): 821 s on 32 vCPUs (AMD EPYC).", "RPBE single point of the defect in the perfect supercell, with a search for lower electronic states, in our DFT code (289 atoms): 27 s on one H100.", "RPBE single point of the host alone in the perfect supercell, with a search for lower electronic states, in our DFT code (288 atoms): 510 s on 32 vCPUs (AMD EPYC)."]}